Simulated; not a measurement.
{"property": "segregation of a dopant, solute or vacancy to a planar fault", "host": "Ir", "host_structure": "fcc", "fault": "top of the slip by 1/6[1 1 -2] on (1 1 1)", "guest": "Bi on a site of Ir", "series": ["Guests on sites of Ir at the top of the slip by 1/6[1 1 -2] on (1 1 1) in fcc Ir"], "definition": "A segregation energy is that of the cell with the guest at a site, less that with it at the reference, 10.0 Å from the fault's middle. A negative one means that the fault binds the guest. The crystal has slipped by 0.58 of the vector, where its energy is highest, so a negative one lowers the barrier to slip.", "method": "r²SCAN, with plane waves and PAW, in a fixed periodic cell of 120 sites, in which the faults lie 22 Å apart and the guest 9.4 Å from its images. The learned potential PET-MAD, which knows no charge, relaxed 15 starts, with the guest or its neighbours pushed off each site. r²SCAN relaxed every atom, from each ideal site, keeping each start's symmetry, with each atomic plane's centre held sideways. The plane waves faded out smoothly about a cutoff of 570 eV, with Gaussian smearing of 0.2 eV, and energies are taken to zero width. It was relaxed on 4×4×1 k-points, and its energy is on 7×7×2. The DFT code's search for lower electronic states ran on each final structure, on the coarser mesh, and included magnetic ones. PBEsol and RPBE repeated the main sites as single points on r²SCAN's structures, at 330 and 330 eV. The structures were scaled by 0.996 for PBEsol and 1.011 for RPBE, which brings the pure host to that functional's own volume. There is no spin–orbit coupling, and no vibration or temperature. Neighbours are listed out to 3.32 Å, or to 1.22 times the nearest one's distance if that is more.", "known_errors": "These segregation energies haven't been checked against measurements. Wider or longer cells, or denser k-meshes, moved the energies of ten substitutional solutes in nonmagnetic elemental metals by 0.005 eV (5%) on average, and at most by 0.02. Larger cells weren't tried in compounds. A search with three times the starts and no symmetry changed one of 13 cases drawn at random, none of them an interstitial, by over 0.01 eV. That was Ni in TiN, by 0.06, which can leave its site in several directions. A metal's expansion is an estimate, corrected by the finer mesh's stress and a guessed stiffness, and can differ by 0.05 Å from its relaxed structure's.", "segregation_energy_on_the_site_nearest_the_fault's_middle_eV": {"r2SCAN": -0.549, "PBEsol": -0.553, "RPBE": -0.525}, "agreement": "The methods agree on the sign. They span 0.028, or 5% of their mean size.", "sites": [{"height_ang": -1.16, "segregation_energy_eV": {"r2SCAN": -0.549, "PBEsol": -0.553, "RPBE": -0.525}, "r2SCAN": {"without_the_guest": {"neighbours_ang": "2 Ir at 2.695, 3 Ir at 2.707, 6 Ir at 2.719, 1 Ir at 3.220", "bader_charge_e": -0.02}, "neighbours_ang": "2 Ir at 2.740, 3 Ir at 2.785, 3 Ir at 2.792, 2 Ir at 2.829, 1 Ir at 2.849, 1 Ir at 3.188", "move_off_the_site_ang": 0.08, "bader_charge_e": 0.91, "segregation_on_the_coarser_mesh_eV": -0.542}}, {"height_ang": -3.37, "segregation_energy_eV": {"r2SCAN": -0.151, "PBEsol": -0.137, "RPBE": -0.136}, "r2SCAN": {"without_the_guest": {"neighbours_ang": "3 Ir at 2.707, 9 Ir at 2.718", "bader_charge_e": 0.02}, "neighbours_ang": "6 Ir at 2.777, 2 Ir at 2.785, 1 Ir at 2.792, 2 Ir at 2.825, 1 Ir at 2.831", "move_off_the_site_ang": 0.05, "bader_charge_e": 0.95, "segregation_on_the_coarser_mesh_eV": -0.134}}, {"height_ang": -5.58, "segregation_energy_eV": {"r2SCAN": 0.079}, "r2SCAN": {"without_the_guest": {"neighbours_ang": "12 Ir at 2.718", "bader_charge_e": 0.0}, "neighbours_ang": "4 Ir at 2.777, 2 Ir at 2.782, 4 Ir at 2.796, 2 Ir at 2.799", "move_off_the_site_ang": 0.01, "bader_charge_e": 0.93, "segregation_on_the_coarser_mesh_eV": 0.077}}, {"height_ang": -7.8, "segregation_energy_eV": {"r2SCAN": 0.003}, "r2SCAN": {"without_the_guest": {"neighbours_ang": "12 Ir at 2.719", "bader_charge_e": 0.0}, "neighbours_ang": "6 Ir at 2.780, 6 Ir at 2.799", "move_off_the_site_ang": 0.0, "bader_charge_e": 0.93, "segregation_on_the_coarser_mesh_eV": 0.005}}, {"height_ang": -10.02, "role": "the reference", "stands_at_eV": 0.0, "r2SCAN": {"without_the_guest": {"neighbours_ang": "12 Ir at 2.719", "bader_charge_e": 0.0}, "neighbours_ang": "6 Ir at 2.780, 6 Ir at 2.798", "move_off_the_site_ang": 0.0, "bader_charge_e": 0.94}}], "change_in_the_fault's_energy_for_each_percent_of_those_sites_mJ_per_m2": {"about": "It's an estimate for dilute guests spread at random, with no segregation. One part sums the energies on the 6 atomic planes of Ir nearest the fault, and is uncertain by about 0.8, from the reference alone. The other is from the fault's own stress, as each per cent changes the lattice by +0.195%, taken as alike along all axes.", "r2SCAN": -31.2, "its_parts": {"from_the_sites": -31.1, "from_the_lattice": -0.1}}, "relaxation_volume_at_the_reference_from_the_cell's_pressure_r2SCAN_ang3": 8.3, "clean_fault_r2SCAN": {"energy_mJ_per_m2": 730, "expansion_along_the_normal_ang": 0.07, "volume_for_each_site_ang3": 14.26}, "perfect_crystal_r2SCAN": {"space_group": "Fm-3m (225)", "unstrained_cell_to_which_the_indices_refer": {"a_ang": 3.845, "b_ang": 3.845, "c_ang": 3.845, "alpha": 90.0, "beta": 90.0, "gamma": 90.0}, "bulk_modulus_at_fixed_shape_and_sites_GPa": 377}, "structures_r2SCAN": {"about": "The atoms are those nearest the guest, in Å from it, with z along the fault's normal.", "cell_ang": [[8.157, -4.709, 0.0], [0.0, 9.419, 0.0], [-0.571, 1.24, 22.269]], "at_a_height_of_-1.16_ang": ["Bi 0.000 0.000 0.000", "Ir -0.596 1.295 2.338", "Ir 0.822 -1.165 2.341", "Ir 1.395 2.408 -0.078", "Ir 2.783 0.006 -0.078", "Ir -1.391 -2.414 -0.083", "Ir -2.789 0.004 -0.085", "Ir 1.380 -2.425 -0.070", "Ir -1.413 2.409 -0.073", "Ir 1.383 -0.801 -2.334", "Ir -0.004 1.602 -2.334", "Ir -1.396 -0.805 -2.349", "Ir -1.949 -1.124 2.258", "Ir 2.137 1.233 2.266", "Ir 2.707 1.563 -2.287", "Ir -0.004 -3.132 -2.283", "Ir -2.715 1.564 -2.284", "Ir -0.573 -3.468 2.255", "Ir -3.291 1.242 2.255", "Ir 3.503 -1.112 2.259", "Ir 0.788 3.593 2.258", "Ir -0.579 -0.333 4.470", "Ir 2.145 -3.480 2.264", "Ir -1.942 3.597 2.265", "Ir 4.063 -2.352 -0.079", "Ir -0.005 4.695 -0.079", "Ir 2.718 -3.142 -2.297", "Ir -1.361 3.927 -2.298", "Ir 4.080 -0.790 -2.301", "Ir -2.730 -3.145 -2.301"], "at_the_reference": ["Bi 0.000 0.000 0.000", "Ir 1.389 2.407 -0.001", "Ir -1.390 -2.406 0.001", "Ir 2.780 0.000 0.000", "Ir 1.390 -2.407 0.002", "Ir -2.780 0.001 0.000", "Ir -1.391 2.408 -0.002", "Ir 1.393 -0.803 -2.289", "Ir -1.393 0.804 2.289", "Ir -1.394 -0.805 -2.288", "Ir 1.396 0.806 2.289", "Ir -0.001 -1.611 2.288", "Ir 0.000 1.611 -2.289", "Ir 0.000 -3.133 -2.224", "Ir 2.713 -1.566 2.224", "Ir -2.714 1.566 -2.224", "Ir -0.001 3.134 2.223", "Ir 2.714 1.567 -2.224", "Ir -2.714 -1.566 2.223", "Ir -4.078 -2.354 0.000", "Ir 0.000 -4.709 -0.001", "Ir 4.078 -2.354 0.000", "Ir 2.724 3.144 2.232", "Ir 4.084 -0.788 -2.233", "Ir -4.084 0.789 2.231", "Ir -2.724 -3.143 -2.233", "Ir 1.361 -3.931 2.232", "Ir 2.725 -3.143 -2.233", "Ir -2.725 3.144 2.231", "Ir -1.361 3.931 -2.233"]}, "run_times": ["r²SCAN relaxation of the perfect crystal, in the DFT code (1 atoms): 14 s on 8 vCPUs (AMD EPYC).", "r²SCAN single points of the perfect crystal, in the DFT code (10 atoms): 239 s on 8 vCPUs (AMD EPYC).", "r²SCAN relaxations and single points along a slip, in the DFT code, 2 runs (10 atoms): 245 to 1,993 s each on 16 vCPUs (AMD EPYC).", "a search of a guest's sites and forms on the learned potential PET-MAD (120 atoms): 38 s on 16 vCPUs (Intel Xeon).", "r²SCAN runs of the wide cell without a guest, in the DFT code, 2 runs (120 atoms): 198 to 1,418 s each on 16 vCPUs (AMD EPYC).", "r²SCAN relaxation and single point of a guest at one site, in the DFT code, 5 runs (120 atoms): 1,279 to 4,191 s each on 32 vCPUs (AMD EPYC, Intel Xeon).", "PBEsol search for the perfect crystal's volume, in the DFT code (1 atoms): 5 s on 8 vCPUs (AMD EPYC).", "PBEsol single points on r²SCAN's structures, in the DFT code, 3 runs (120 atoms): 796 to 1,447 s each on 16 vCPUs (Intel Xeon).", "RPBE search for the perfect crystal's volume, in the DFT code (1 atoms): 4 s on 8 vCPUs (AMD EPYC).", "RPBE single points on r²SCAN's structures, in the DFT code, 3 runs (120 atoms): 1,193 to 1,441 s each on 16 vCPUs (AMD EPYC 9755, Intel Xeon)."]}